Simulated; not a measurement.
{"subject": "Diffusion of Ag's own atoms along the Σ5 (310)[001] symmetric tilt boundary of Ag (fcc)", "series": ["Solutes and the host's own atoms diffusing along the Σ5 (310)[001] symmetric tilt boundary of Ag (fcc), in which the moving element changes", "Diffusion of the host's own atoms along grain boundaries of Ag (fcc), in which the boundary changes", "Diffusion of the host's own atoms along the Σ5 (310)[001] symmetric tilt boundary of metals, in which the host changes"], "method": "Plane-wave PAW r²SCAN, at a cutoff of 420 eV, with no spin–orbit coupling, zero-point energy, tunnelling or entropy. The periodic cell has 160 sites and one defect, 10.5 Å from its images. Its size is fixed, as are the atoms at its second boundary, 13.4 Å away. The perfect crystal's cell has 108 sites, and meshes that are about as dense. A learned potential proposed the defect's forms and the hops between them, some of several atoms at once, within about 4.5 Å of the boundary. An optimiser of ours then relaxed on r²SCAN's forces the forms that might be lowest, and the forms and saddles of the lowest routes, aiming at 0.03 eV/Å, on 4 k-points and with a Gaussian smearing of 0.25 eV. Those runs had no spin. Each relaxed hop was traced from end to end, in steps that move no atom by more than about 1 Å, so a short one may have no points but its ends and its top. No frequencies were calculated. Each energy is a single point on 19 k-points, with a search for lower electronic states, extrapolated from a smearing of 0.15 eV. There the program solves a few k-points and interpolates to the rest, and the search's trials take a coarser mesh. The other methods are such single points on r²SCAN's deciding structures, on 19 k-points, scaled to their own volume of Ag: PBEsol (330 eV, lengths × 0.9869) and RPBE (330 eV, lengths × 1.0255). Lengths, charges and moments are r²SCAN's. A route is a chain of hops that carries the defect on without end, at least partly along the named direction, and its migration barrier is its highest point over that defect's lowest form. An activation energy adds the cost of forming that defect, with the host's atoms taken from or given to the perfect crystal.", "known_errors": "In random cases without a gap, a second search, twice as hard and on another potential, changed the easiest direction's value by 0.03 eV on average (2% of the mean value), and by over 0.1 eV in 4 of 32, and the other direction's by 0.02 eV on average (1% of the mean value), and by over 0.1 eV in 3 of 32. In tests, mostly of metals' grain boundaries, a new search in a cell of about twice the area changed the easiest direction's value by 0.15 eV on average (8% of the mean value), and by over 0.1 eV in 7 of 12, and the other direction's by 0.13 eV on average (6% of the mean value), and by over 0.1 eV in 3 of 11. One ordered boundary or interface at 0 K isn't a real one, which is more disordered and has many routes.", "lab_check": "This sort missed its lab check, of activation energies in metals. Differences between guests in one metal were off by 0.41 eV, or 148% of their measured size. Differences between metals' self-diffusion were off by 0.50 eV, or 54% of their measured size. Most guests' measurements are of the triple product, which includes segregation, and were compared with the route's top over the guest in the perfect crystal. The median of three of our higher-energy boundaries stood for a polycrystal. Each was taken in its easiest direction, though a real polycrystal needs the harder ones too.", "clean_boundary": {"method": "r²SCAN", "crystal": "fcc", "sigma": 5, "disorientation_deg": 36.87, "energy_J_m2": 0.552, "excess_volume_A": 0.39, "work_of_separation_J_m2": 1.64, "roomiest_hole_radius_A": 2.33, "roomiest_hole_radius_in_the_bulk_A": 2.05, "repeat_in_coincidence_cells": 1, "found_by": "A search of 2,665 trials on interatomic potentials, ranked by the learned PET-MAD, varied the grains' slide, the boundary's number of atoms and its repeat, at the crystal's composition. r²SCAN relaxed the lowest candidates, and this is the lowest of those that ended soundly, or the simplest that ties with it."}, "in_the_perfect_crystal": [{"defect": "the Ag vacancy", "searched": {"PET-MAD": {"starts": 5, "forms": 1, "paths": 1}, "r²SCAN": {"forms": 1, "paths": 1}}, "forms": [{"form": "A", "emptiest_Ag_site_before_it_was_emptied": {"neighbours_A": {"Ag": [2.9, 2.9, 2.9, 2.9, 2.9, 2.9, 2.9, 2.9, 2.9, 2.9, 2.9, 2.9]}, "next_atom_beyond_those_A": 4.11, "Voronoi_volume_A3": 17.3}, "nearest_atom_to_that_site_now_A": 2.86, "over_the_lowest_form_eV": {"r²SCAN": 0.0}}], "formation_energy_eV": {"r²SCAN": 0.84, "PBEsol": 0.99, "RPBE": 0.66}, "main_hops": [{"hop": 1, "between_forms": ["A", "A"], "atoms_that_move_A": [["Ag", 2.83]], "Ag_at_the_top": {"neighbours_A": {"Ag": [2.68, 2.68, 2.68, 2.68, 3.12, 3.12, 3.12, 3.12]}, "next_atom_beyond_those_A": 3.8, "Voronoi_volume_A3": 21.7, "Bader_charge_e": 0.03}, "top_over_its_two_ends_eV": {"r²SCAN": [0.61, 0.61]}, "top_over_the_lowest_form_eV": {"r²SCAN": 0.61}}], "lowest_route_in_any_direction": {"hops_in_a_repeat": 1, "repeat_A": 2.9, "highest_hop": 1, "migration_barrier_eV": {"r²SCAN": 0.61, "PBEsol": 0.72, "RPBE": 0.52}}}, {"defect": "the Ag interstitial", "searched": {"PET-MAD": {"starts": 36, "forms": 2, "paths": 397}, "r²SCAN": {"forms": 1, "paths": 1, "further_tops_looked_at": 5}}, "forms": [{"form": "A", "Ag_atom_farthest_off_a_site": {"neighbours_A": {"Ag": [2.46, 2.57, 2.58, 2.58, 2.58, 2.85, 3.03, 3.04, 3.05, 3.05]}, "next_atom_beyond_those_A": 4.12, "Voronoi_volume_A3": 15.5, "from_the_nearest_Ag_site_A": 1.23, "Bader_charge_e": -0.05}, "host_atoms_well_off_their_sites": 2, "over_the_lowest_form_eV": {"r²SCAN": 0.0}}], "formation_energy_eV": {"r²SCAN": 2.99, "PBEsol": 3.49, "RPBE": 2.56}, "main_hops": [{"hop": 1, "between_forms": ["A", "A"], "atoms_that_move_A": [["Ag", 1.16], ["Ag", 0.91], ["Ag", 0.91]], "Ag_at_the_top": {"neighbours_A": {"Ag": [2.49, 2.49, 2.55, 2.56, 2.65, 2.65, 3.02, 3.03]}, "next_atom_beyond_those_A": 3.53, "Voronoi_volume_A3": 15.6, "Bader_charge_e": -0.05}, "top_over_its_two_ends_eV": {"r²SCAN": [0.07, 0.07]}, "top_over_the_lowest_form_eV": {"r²SCAN": 0.07}}], "lowest_route_in_any_direction": {"hops_in_a_repeat": 2, "repeat_A": 4.11, "highest_hop": 1, "migration_barrier_eV": {"r²SCAN": 0.07, "PBEsol": 0.09, "RPBE": 0.07}}}], "at_the_boundary": [{"defect": "the Ag vacancy", "searched": {"PET-MAD": {"starts": 36, "forms": 7, "paths": 25}, "r²SCAN": {"forms": 7, "paths": 4}}, "forms": [{"form": "A", "emptiest_Ag_site_before_it_was_emptied": {"height_A": 1.32, "neighbours_A": {"Ag": [2.65, 2.78, 2.81, 2.81, 2.81, 2.9, 2.9, 2.91, 3.03, 3.03]}, "next_atom_beyond_those_A": 3.94, "Voronoi_volume_A3": 18.1}, "nearest_atom_to_that_site_now_A": 2.23, "over_the_lowest_form_eV": {"r²SCAN": 0.0}}, {"form": "B", "emptiest_Ag_site_before_it_was_emptied": {"height_A": 0.0, "neighbours_A": {"Ag": [2.77, 2.77, 2.8, 2.8, 2.8, 2.8, 2.91, 2.91, 2.95, 2.95]}, "next_atom_beyond_those_A": 3.98, "Voronoi_volume_A3": 17.5}, "nearest_atom_to_that_site_now_A": 2.59, "over_the_lowest_form_eV": {"r²SCAN": 0.14}}, {"form": "C", "emptiest_Ag_site_before_it_was_emptied": {"height_A": 3.12, "neighbours_A": {"Ag": [2.81, 2.81, 2.87, 2.88, 2.88, 2.89, 2.89, 2.92, 2.94, 2.94, 2.95, 3.32]}, "next_atom_beyond_those_A": 4.07, "Voronoi_volume_A3": 17.6}, "nearest_atom_to_that_site_now_A": 2.33, "over_the_lowest_form_eV": {"r²SCAN": 0.15}}, {"form": "D", "emptiest_Ag_site_before_it_was_emptied": {"height_A": 1.8, "neighbours_A": {"Ag": [2.8, 2.8, 2.9, 2.9, 2.9, 2.9, 2.91, 2.92, 2.92, 2.95, 3.26, 3.61]}, "next_atom_beyond_those_A": 4.07, "Voronoi_volume_A3": 18.6}, "nearest_atom_to_that_site_now_A": 2.55, "over_the_lowest_form_eV": {"r²SCAN": 0.23}}, {"form": "E", "emptiest_Ag_site_before_it_was_emptied": {"height_A": 4.41, "neighbours_A": {"Ag": [2.87, 2.88, 2.88, 2.9, 2.9, 2.9, 2.91, 2.91, 2.91, 2.91, 2.93, 2.93]}, "next_atom_beyond_those_A": 4.11, "Voronoi_volume_A3": 17.3}, "nearest_atom_to_that_site_now_A": 2.8, "over_the_lowest_form_eV": {"r²SCAN": 0.27}}, {"form": "F", "emptiest_Ag_site_before_it_was_emptied": {"height_A": 3.78, "neighbours_A": {"Ag": [2.81, 2.88, 2.88, 2.88, 2.9, 2.9, 2.91, 2.92, 2.92, 2.92, 2.94, 2.94]}, "next_atom_beyond_those_A": 3.98, "Voronoi_volume_A3": 17.3}, "nearest_atom_to_that_site_now_A": 2.63, "over_the_lowest_form_eV": {"r²SCAN": 0.3}}, {"form": "G", "emptiest_Ag_site_before_it_was_emptied": {"height_A": 0.0, "neighbours_A": {"Ag": [2.95, 2.95, 3.03, 3.03, 3.03, 3.03, 3.26, 3.26, 3.27, 3.27, 3.27, 3.27, 3.32, 3.32]}, "next_atom_beyond_those_A": 4.11, "Voronoi_volume_A3": 21.5}, "nearest_atom_to_that_site_now_A": 2.91, "over_the_lowest_form_eV": {"r²SCAN": 0.34}}], "formation_energy_eV": {"r²SCAN": 0.57, "PBEsol": 0.64, "RPBE": 0.42}, "main_hops": [{"hop": 1, "between_forms": ["A", "C"], "atoms_that_move_A": [["Ag", 2.22]], "Ag_at_the_top": {"height_A": 2.12, "neighbours_A": {"Ag": [2.66, 2.77, 2.77, 2.79, 2.86]}, "next_atom_beyond_those_A": 3.16, "Voronoi_volume_A3": 21.5, "Bader_charge_e": 0.01}, "top_over_its_two_ends_eV": {"r²SCAN": [0.3, 0.15]}, "top_over_the_lowest_form_eV": {"r²SCAN": 0.3}}, {"hop": 2, "between_forms": ["A", "D"], "atoms_that_move_A": [["Ag", 2.85]], "Ag_at_the_top": {"height_A": 1.27, "neighbours_A": {"Ag": [2.68, 2.69, 2.77, 2.77, 2.93, 3.08, 3.15, 3.2]}, "next_atom_beyond_those_A": 3.38, "Voronoi_volume_A3": 21.3, "Bader_charge_e": -0.0}, "top_over_its_two_ends_eV": {"r²SCAN": [0.33, 0.1]}, "top_over_the_lowest_form_eV": {"r²SCAN": 0.33}}, {"hop": 3, "between_forms": ["B", "D"], "atoms_that_move_A": [["Ag", 2.38]], "Ag_at_the_top": {"height_A": 0.63, "neighbours_A": {"Ag": [2.73, 2.76, 2.76, 2.91, 2.93, 3.0, 3.04, 3.25]}, "next_atom_beyond_those_A": 3.47, "Voronoi_volume_A3": 22.1, "Bader_charge_e": 0.02}, "top_over_its_two_ends_eV": {"r²SCAN": [0.22, 0.13]}, "top_over_the_lowest_form_eV": {"r²SCAN": 0.36}}, {"hop": 4, "between_forms": ["A", "B"], "atoms_that_move_A": [["Ag", 2.65], ["Ag", 2.61]], "Ag_at_the_top": {"height_A": 1.32, "neighbours_A": {"Ag": [2.64, 2.76, 2.76, 2.8, 2.82, 2.91, 2.91, 3.01, 3.1, 3.11]}, "next_atom_beyond_those_A": 3.88, "Voronoi_volume_A3": 18.3, "Bader_charge_e": -0.04}, "top_over_its_two_ends_eV": {"r²SCAN": [0.4, 0.26]}, "top_over_the_lowest_form_eV": {"r²SCAN": 0.4}}], "lowest_route_along_[001]": {"hops_in_a_repeat": 2, "repeat_A": {"[001]": 4.11, "[1-30]": 0.0}, "highest_hop": 1, "migration_barrier_eV": {"r²SCAN": 0.3, "PBEsol": 0.37, "RPBE": 0.28}}, "lowest_route_along_[1-30]": {"hops_in_a_repeat": 3, "repeat_A": {"[001]": 4.11, "[1-30]": 6.49}, "highest_hop": 4, "migration_barrier_eV": {"r²SCAN": 0.4, "PBEsol": 0.48, "RPBE": 0.37}}}, {"defect": "the Ag interstitial", "searched": {"PET-MAD": {"starts": 90, "forms": 10, "paths": 68}, "r²SCAN": {"forms": 6, "paths": 2, "further_tops_looked_at": 6}}, "forms": [{"form": "A", "Ag_atom_farthest_off_a_site": {"height_A": 0.14, "neighbours_A": {"Ag": [2.65, 2.66, 2.7, 2.7, 2.71, 2.73, 2.73, 2.93, 2.94, 3.0, 3.37]}, "next_atom_beyond_those_A": 4.23, "Voronoi_volume_A3": 15.9, "from_the_nearest_Ag_site_A": 2.18, "Bader_charge_e": -0.05}, "host_atoms_well_off_their_sites": 1, "over_the_lowest_form_eV": {"r²SCAN": 0.0}}, {"form": "B", "Ag_atom_farthest_off_a_site": {"height_A": 0.57, "neighbours_A": {"Ag": [2.67, 2.67, 2.69, 2.75, 2.82, 2.86, 2.92, 2.96, 3.14, 3.19]}, "next_atom_beyond_those_A": 3.46, "Voronoi_volume_A3": 17.8, "from_the_nearest_Ag_site_A": 1.69, "Bader_charge_e": -0.02}, "host_atoms_well_off_their_sites": 2, "over_the_lowest_form_eV": {"r²SCAN": 0.18}}, {"form": "C", "Ag_atom_farthest_off_a_site": {"height_A": 1.91, "neighbours_A": {"Ag": [2.69, 2.73, 2.74, 2.78, 2.83, 2.84, 2.89, 2.96, 3.03, 3.25]}, "next_atom_beyond_those_A": 3.55, "Voronoi_volume_A3": 18.1, "from_the_nearest_Ag_site_A": 1.6, "Bader_charge_e": -0.02}, "host_atoms_well_off_their_sites": 4, "over_the_lowest_form_eV": {"r²SCAN": 0.24}}, {"form": "D", "Ag_atom_farthest_off_a_site": {"height_A": 1.48, "neighbours_A": {"Ag": [2.55, 2.64, 2.66, 2.66, 2.67, 2.9, 2.9, 2.91, 2.93, 2.98]}, "next_atom_beyond_those_A": 4.03, "Voronoi_volume_A3": 16.0, "from_the_nearest_Ag_site_A": 1.57, "Bader_charge_e": -0.05}, "host_atoms_well_off_their_sites": 2, "over_the_lowest_form_eV": {"r²SCAN": 0.52}}, {"form": "E", "Ag_atom_farthest_off_a_site": {"height_A": 1.34, "neighbours_A": {"Ag": [2.54, 2.63, 2.67, 2.67, 2.72, 2.86, 2.86, 2.96, 2.97, 3.2]}, "next_atom_beyond_those_A": 3.97, "Voronoi_volume_A3": 16.6, "from_the_nearest_Ag_site_A": 1.38, "Bader_charge_e": -0.04}, "host_atoms_well_off_their_sites": 2, "over_the_lowest_form_eV": {"r²SCAN": 0.53}}, {"form": "F", "Ag_atom_farthest_off_a_site": {"height_A": 0.01, "neighbours_A": {"Ag": [2.53, 2.6, 2.66, 2.68, 2.72, 2.73, 2.83]}, "next_atom_beyond_those_A": 3.25, "Voronoi_volume_A3": 17.4, "from_the_nearest_Ag_site_A": 1.31, "Bader_charge_e": -0.04}, "host_atoms_well_off_their_sites": 2, "over_the_lowest_form_eV": {"r²SCAN": 0.93}}], "formation_energy_eV": {"r²SCAN": 0.28, "PBEsol": 0.33, "RPBE": 0.27}, "main_hops": [{"hop": 1, "between_forms": ["A", "B"], "atoms_that_move_A": [["Ag", 1.23]], "Ag_at_the_top": {"height_A": 0.67, "neighbours_A": {"Ag": [2.66, 2.68, 2.71, 2.72, 2.86, 2.86, 2.92, 3.04, 3.07, 3.33]}, "next_atom_beyond_those_A": 3.59, "Voronoi_volume_A3": 18.0, "Bader_charge_e": -0.02}, "top": "Its higher end, as no barrier was found between the two.", "top_over_its_two_ends_eV": {"r²SCAN": [0.18, 0.0]}, "top_over_the_lowest_form_eV": {"r²SCAN": 0.18}}, {"hop": 2, "between_forms": ["A", "A"], "atoms_that_move_A": [["Ag", 2.77], ["Ag", 2.44], ["Ag", 2.14]], "Ag_at_the_top": {"height_A": 1.22, "neighbours_A": {"Ag": [2.68, 2.68, 2.71, 2.72, 2.73, 2.75, 2.87, 3.11]}, "next_atom_beyond_those_A": 3.35, "Voronoi_volume_A3": 18.5, "Bader_charge_e": -0.01}, "top_over_its_two_ends_eV": {"r²SCAN": [0.4, 0.4]}, "top_over_the_lowest_form_eV": {"r²SCAN": 0.4}}], "lowest_route_along_[001]": {"hops_in_a_repeat": 2, "repeat_A": {"[001]": 4.11, "[1-30]": 0.0}, "highest_hop": 1, "migration_barrier_eV": {"r²SCAN": 0.18, "PBEsol": 0.21, "RPBE": 0.16}}, "lowest_route_along_[1-30]": {"hops_in_a_repeat": 1, "repeat_A": {"[001]": 0.0, "[1-30]": 6.49}, "highest_hop": 2, "migration_barrier_eV": {"r²SCAN": 0.4, "PBEsol": 0.51, "RPBE": 0.35}}}], "result": {"in the perfect crystal": {"carried_in_r²SCAN_by": "the Ag vacancy", "activation_energy_eV": {"r²SCAN": 1.45, "PBEsol": 1.72, "RPBE": 1.18}}, "along [001]": {"carried_in_r²SCAN_by": "the Ag interstitial", "activation_energy_eV": {"r²SCAN": 0.46, "PBEsol": 0.55, "RPBE": 0.44}}, "along [1-30]": {"carried_in_r²SCAN_by": "the Ag interstitial", "activation_energy_eV": {"r²SCAN": 0.67, "PBEsol": 0.84, "RPBE": 0.62}}, "easiest_direction_less_the_perfect_crystal_eV": {"r²SCAN": -0.99, "PBEsol": -1.17, "RPBE": -0.75}, "agreement": "The methods agree on the sign. In r²SCAN, PBEsol and RPBE the activation energy is lower along the boundary. They span 0.42 eV, or 36% of the largest.", "log10_rates": {"about": "The common logarithm of (kT/h) exp(−E/kT), per second, with that activation energy as E. The prefactor is assumed, and entropies and correlation are left out, so it may be off by a few powers of ten.", "at_100_C": {"easiest direction": {"r²SCAN": 6.7, "PBEsol": 5.5, "RPBE": 6.9, "spread": 1.4}, "perfect crystal": {"r²SCAN": -6.7, "PBEsol": -10.3, "RPBE": -3.0, "spread": 7.3}}, "at_400_C": {"easiest direction": {"r²SCAN": 9.7, "PBEsol": 9.0, "RPBE": 9.9, "spread": 0.9}, "perfect crystal": {"r²SCAN": 2.3, "PBEsol": 0.3, "RPBE": 4.3, "spread": 4.0}}}}, "structures": {"of": "the Ag interstitial, at the boundary, relaxed in r²SCAN", "cell_A": [[8.2101, 6.4907, 0.0], [-8.2101, 6.4907, 0.0], [0.0, 0.0, 26.7494]], "boundary_at_z_A": 13.37, "symbols": "Ag Ag Ag Ag Ag Ag Ag Ag Ag Ag Ag Ag Ag Ag Ag Ag Ag Ag Ag Ag Ag Ag Ag Ag Ag Ag Ag Ag Ag Ag Ag Ag Ag Ag Ag Ag Ag Ag Ag Ag Ag Ag Ag Ag Ag Ag Ag Ag Ag Ag Ag Ag Ag Ag Ag Ag Ag Ag Ag Ag Ag Ag Ag Ag Ag Ag Ag Ag Ag Ag Ag Ag Ag Ag Ag Ag Ag Ag Ag Ag Ag Ag Ag Ag Ag Ag Ag Ag Ag Ag Ag Ag Ag Ag Ag Ag Ag Ag Ag Ag Ag Ag Ag Ag Ag Ag Ag Ag Ag Ag Ag Ag Ag Ag Ag Ag Ag Ag Ag Ag Ag Ag Ag Ag Ag Ag Ag Ag Ag Ag Ag Ag Ag Ag Ag Ag Ag Ag Ag Ag Ag Ag Ag Ag Ag Ag Ag Ag Ag Ag Ag Ag Ag Ag Ag Ag Ag Ag Ag Ag Ag", "lowest_form_A": [[-3.08, 10.75, 0.0], [-1.03, 8.63, 0.0], [-3.08, 6.84, 1.32], [-1.03, 11.35, 1.8], [-1.03, 11.35, 24.95], [-3.08, 6.84, 25.42], [1.03, 4.26, 0.0], [3.08, 2.14, 0.0], [1.03, 0.36, 1.32], [3.08, 4.86, 1.8], [3.08, 4.86, 24.95], [1.03, 0.36, 25.42], [1.03, 10.75, 0.0], [3.08, 8.63, 0.0], [1.03, 6.84, 1.32], [3.08, 11.35, 1.8], [3.08, 11.35, 24.95], [1.03, 6.84, 25.42], [5.13, 10.75, 0.0], [7.18, 8.63, 0.0], [5.13, 6.84, 1.32], [7.18, 11.35, 1.8], [7.18, 11.35, 24.95], [5.13, 6.84, 25.42], [-3.08, 9.4, 2.42], [-1.03, 7.5, 3.12], [-3.08, 11.99, 3.76], [-1.02, 10.07, 4.39], [-3.08, 8.12, 5.04], [-1.03, 12.67, 5.69], [-3.08, 10.73, 6.3], [-1.02, 8.77, 6.97], [-3.08, 6.83, 7.67], [-1.05, 11.37, 8.26], [-3.08, 9.46, 8.85], [-1.01, 7.51, 9.57], [-3.08, 11.96, 10.29], [-0.96, 10.11, 10.92], [-0.95, 12.62, 12.04], [-1.08, 8.67, 13.37], [-3.09, 10.87, 13.32], [-1.0, 12.55, 14.71], [-3.08, 8.2, 15.36], [-1.0, 10.02, 15.84], [-3.08, 11.89, 16.5], [-1.02, 7.43, 17.2], [-3.08, 9.38, 17.87], [-1.04, 11.31, 18.48], [-3.08, 6.77, 19.1], [-1.02, 8.72, 19.78], [-3.08, 10.68, 20.43], [-1.03, 12.63, 21.06], [-3.08, 8.09, 21.71], [-1.02, 10.04, 22.36], [-3.08, 11.97, 22.98], [-1.03, 7.48, 23.64], [-3.08, 9.4, 24.33], [1.02, 2.91, 2.42], [3.08, 1.01, 3.12], [1.02, 5.5, 3.78], [3.07, 3.58, 4.39], [1.02, 1.64, 5.03], [3.08, 6.18, 5.69], [1.01, 4.23, 6.36], [3.07, 2.28, 6.97], [1.02, 0.35, 7.6], [3.1, 4.88, 8.27], [1.0, 2.92, 8.91], [3.06, 1.01, 9.58], [1.07, 5.5, 10.1], [3.0, 3.62, 10.92], [1.0, 1.7, 11.51], [3.0, 6.13, 12.04], [3.13, 2.17, 13.37], [1.1, 4.22, 13.44], [3.05, 6.06, 14.71], [1.04, 1.59, 15.22], [3.04, 3.53, 15.84], [1.06, 5.43, 16.59], [3.07, 0.94, 17.2], [1.02, 2.86, 17.83], [3.09, 4.82, 18.48], [1.02, 0.28, 19.14], [3.07, 2.23, 19.78], [1.02, 4.18, 20.4], [3.08, 6.14, 21.06], [1.02, 1.6, 21.72], [3.07, 3.55, 22.36], [1.02, 5.48, 22.97], [3.08, 0.99, 23.64], [1.03, 2.91, 24.33], [1.03, 9.4, 2.42], [3.08, 7.51, 3.1], [1.03, 11.99, 3.78], [3.08, 10.07, 4.4], [1.03, 8.13, 5.03], [3.09, 12.66, 5.71], [1.04, 10.72, 6.36], [3.1, 8.78, 7.0], [1.03, 6.84, 7.6], [3.12, 11.38, 8.34], [1.05, 9.41, 8.91], [3.11, 7.5, 9.58], [0.98, 11.99, 10.1], [3.11, 10.07, 10.96], [1.04, 8.2, 11.51], [2.74, 12.58, 12.04], [3.01, 8.62, 13.39], [0.94, 10.71, 13.45], [2.91, 12.53, 14.74], [1.01, 8.08, 15.22], [3.07, 9.98, 15.84], [1.0, 11.92, 16.59], [3.09, 7.42, 17.19], [1.03, 9.35, 17.83], [3.1, 11.31, 18.44], [1.03, 6.78, 19.14], [3.09, 8.73, 19.76], [1.03, 10.68, 20.4], [3.08, 12.62, 21.04], [1.03, 8.1, 21.72], [3.08, 10.04, 22.35], [1.03, 11.97, 22.97], [3.08, 7.49, 23.64], [1.03, 9.4, 24.33], [5.13, 9.41, 2.42], [7.18, 7.51, 3.1], [5.13, 11.99, 3.78], [7.18, 10.07, 4.4], [5.13, 8.13, 5.03], [7.17, 12.66, 5.71], [5.13, 10.72, 6.36], [7.16, 8.78, 6.99], [5.13, 6.83, 7.64], [7.14, 11.38, 8.34], [5.13, 9.45, 8.99], [7.15, 7.5, 9.58], [5.13, 12.06, 10.39], [7.15, 10.07, 10.96], [5.13, 8.08, 11.61], [7.51, 12.58, 12.04], [7.25, 8.62, 13.39], [5.13, 10.39, 13.68], [7.35, 12.52, 14.74], [5.13, 7.98, 15.19], [7.19, 9.98, 15.84], [5.13, 11.94, 16.43], [7.17, 7.42, 17.19], [5.13, 9.36, 17.79], [7.16, 11.31, 18.44], [5.13, 6.77, 19.11], [7.17, 8.73, 19.76], [5.13, 10.67, 20.4], [7.18, 12.62, 21.04], [5.13, 8.09, 21.72], [7.18, 10.04, 22.35], [5.13, 11.97, 22.97], [7.18, 7.49, 23.64], [5.13, 9.4, 24.33], [-3.08, 6.52, 13.24], [-3.08, 8.4, 11.36]], "top_of_the_easiest_route_A": [[-3.08, 10.75, 0.0], [-1.03, 8.63, 0.0], [-3.08, 6.84, 1.32], [-1.03, 11.35, 1.8], [-1.03, 11.35, 24.95], [-3.08, 6.84, 25.42], [1.03, 4.26, 0.0], [3.08, 2.14, 0.0], [1.03, 0.36, 1.32], [3.08, 4.86, 1.8], [3.08, 4.86, 24.95], [1.03, 0.36, 25.42], [1.03, 10.75, 0.0], [3.08, 8.63, 0.0], [1.03, 6.84, 1.32], [3.08, 11.35, 1.8], [3.08, 11.35, 24.95], [1.03, 6.84, 25.42], [5.13, 10.75, 0.0], [7.18, 8.63, 0.0], [5.13, 6.84, 1.32], [7.18, 11.35, 1.8], [7.18, 11.35, 24.95], [5.13, 6.84, 25.42], [-3.08, 9.42, 2.42], [-1.03, 7.53, 3.11], [-3.08, 12.02, 3.77], [-1.03, 10.11, 4.4], [-3.08, 8.18, 5.04], [-1.03, 12.73, 5.69], [-3.09, 10.8, 6.33], [-1.03, 8.85, 6.98], [-3.08, 6.93, 7.63], [-1.03, 11.48, 8.28], [-3.09, 9.55, 8.85], [-1.02, 7.6, 9.64], [-3.09, 12.08, 10.23], [-1.03, 10.21, 10.87], [-1.02, 12.69, 12.03], [-1.04, 8.78, 13.31], [-3.1, 10.9, 13.25], [-1.02, 12.43, 14.7], [-3.01, 7.95, 15.23], [-1.02, 9.91, 15.86], [-3.1, 11.81, 16.5], [-1.02, 7.36, 17.27], [-3.07, 9.27, 17.84], [-1.02, 11.21, 18.45], [-3.08, 6.7, 19.16], [-1.02, 8.66, 19.81], [-3.07, 10.61, 20.42], [-1.03, 12.57, 21.05], [-3.08, 8.04, 21.74], [-1.03, 10.01, 22.38], [-3.08, 11.94, 22.98], [-1.03, 7.46, 23.64], [-3.08, 9.38, 24.34], [1.02, 2.93, 2.42], [3.08, 1.04, 3.11], [1.02, 5.53, 3.78], [3.07, 3.62, 4.4], [1.02, 1.69, 5.04], [3.08, 6.24, 5.7], [1.01, 4.3, 6.37], [3.05, 2.37, 6.98], [1.01, 0.43, 7.64], [3.07, 4.97, 8.3], [0.96, 3.06, 8.99], [3.03, 1.15, 9.55], [1.02, 5.67, 10.14], [2.95, 3.74, 10.98], [0.98, 1.79, 11.59], [3.1, 6.28, 12.0], [3.2, 2.17, 13.4], [1.07, 3.93, 13.84], [3.0, 5.95, 14.66], [1.1, 1.38, 15.19], [3.12, 3.39, 15.89], [1.08, 5.3, 16.62], [3.1, 0.82, 17.18], [1.05, 2.74, 17.83], [3.1, 4.72, 18.49], [1.03, 0.19, 19.12], [3.08, 2.15, 19.78], [1.03, 4.11, 20.41], [3.08, 6.08, 21.07], [1.02, 1.55, 21.72], [3.08, 3.51, 22.36], [1.03, 5.44, 22.98], [3.08, 0.97, 23.64], [1.02, 2.89, 24.34], [1.03, 9.42, 2.42], [3.08, 7.53, 3.11], [1.03, 12.02, 3.77], [3.09, 10.12, 4.4], [1.03, 8.18, 5.03], [3.08, 12.73, 5.71], [1.03, 10.8, 6.33], [3.11, 8.86, 6.98], [1.02, 6.94, 7.62], [3.09, 11.46, 8.31], [1.04, 9.55, 8.86], [3.12, 7.64, 9.55], [1.02, 12.08, 10.21], [3.2, 10.23, 10.98], [1.08, 8.48, 11.4], [2.98, 12.77, 11.99], [2.96, 8.67, 13.4], [1.03, 10.88, 13.28], [3.17, 12.43, 14.66], [0.95, 7.94, 15.2], [3.04, 9.88, 15.89], [1.06, 11.82, 16.5], [3.06, 7.31, 17.18], [1.02, 9.26, 17.83], [3.06, 11.21, 18.49], [1.04, 6.7, 19.16], [3.08, 8.64, 19.78], [1.02, 10.6, 20.42], [3.08, 12.57, 21.07], [1.03, 8.05, 21.74], [3.08, 10.0, 22.36], [1.03, 11.94, 22.98], [3.08, 7.46, 23.64], [1.03, 9.38, 24.34], [5.13, 9.42, 2.42], [7.18, 7.53, 3.1], [5.13, 12.02, 3.78], [7.18, 10.11, 4.41], [5.14, 8.18, 5.04], [7.18, 12.73, 5.71], [5.14, 10.79, 6.37], [7.18, 8.85, 7.01], [5.14, 6.92, 7.65], [7.18, 11.47, 8.33], [5.19, 9.55, 9.01], [7.18, 7.62, 9.62], [5.14, 12.18, 10.18], [7.18, 10.44, 11.27], [5.16, 8.26, 11.6], [8.53, 12.76, 12.7], [7.19, 8.57, 13.46], [5.1, 10.4, 13.87], [7.19, 12.34, 14.96], [5.07, 7.86, 15.19], [7.19, 9.79, 15.95], [5.09, 11.79, 16.62], [7.19, 7.27, 17.18], [5.11, 9.23, 17.83], [7.18, 11.22, 18.48], [5.13, 6.68, 19.12], [7.18, 8.64, 19.76], [5.13, 10.6, 20.41], [7.18, 12.57, 21.06], [5.14, 8.04, 21.72], [7.18, 10.0, 22.35], [5.13, 11.93, 22.98], [7.18, 7.46, 23.63], [5.14, 9.38, 24.34], [-2.53, 6.31, 12.81], [-3.14, 8.48, 11.38]]}, "run_times": ["search for forms and paths on the learned potential PET-MAD, 2 runs (159 to 161 atoms): 660 to 1,718 s each on 16 vCPUs (AMD EPYC).", "r²SCAN relaxations of forms, paths and saddles in the DFT code, 17 runs (159 to 161 atoms): 136 to 2,674 s each on 16 vCPUs (AMD EPYC, Intel Xeon).", "search for forms and paths on the learned potential PET-MAD, 11 runs (107 to 161 atoms): 2 to 2,481 s each on 8 vCPUs (AMD EPYC).", "r²SCAN single point, with a search for lower electronic states, in the DFT code, 21 runs (107 to 161 atoms): 28 to 41 s each on one H200.", "PBEsol stresses of the perfect crystal, for its lattice, in the DFT code (1 atoms): 7 s on 16 vCPUs (AMD EPYC).", "PBEsol single point, with a search for lower electronic states, in the DFT code, 12 runs (107 to 161 atoms): 16 to 27 s each on one H200.", "RPBE stresses of the perfect crystal, for its lattice, in the DFT code (1 atoms): 5 s on 16 vCPUs (AMD EPYC).", "RPBE single point, with a search for lower electronic states, in the DFT code, 12 runs (107 to 161 atoms): 10 to 32 s each on one H200.", "r²SCAN single point, with a search for lower electronic states, in the DFT code, 4 runs (108 to 160 atoms): 186 to 628 s each on 16 vCPUs (AMD EPYC, Intel Xeon).", "r²SCAN relaxations of forms, paths and saddles in the DFT code, 6 runs (107 to 109 atoms): 90 to 1,063 s each on 8 vCPUs (AMD EPYC, Intel Xeon).", "PBEsol single point, with a search for lower electronic states, in the DFT code (108 atoms): 62 s on 16 vCPUs (AMD EPYC).", "RPBE single point, with a search for lower electronic states, in the DFT code (108 atoms): 65 s on 16 vCPUs (AMD EPYC)."]}